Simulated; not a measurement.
{"property": "energy of slip along a plane", "host": "Ir", "host_structure": "fcc", "slip": "slip by 1/2[1 1 0] on (0 0 1)", "series": ["The slip by 1/2[1 1 0] on (0 0 1) in fcc crystals", "Slip in fcc Ir"], "definition": "It's the generalised stacking-fault energy: the excess over the perfect crystal, for each unit of area, as the crystal above a plane slips on that below. Its highest value is the unstable fault energy, and isn't a dislocation's Peierls barrier. On the straight path the atoms and the cell relax only along the normal. Its second half mirrors its first. No atom relaxes along the vector, and the plane keeps its smallest cell, so a lower route may exist.", "method": "r²SCAN, with plane waves and PAW, in a leaning periodic cell of 11 atoms with no vacuum, and one slip plane in its 21 Å. The learned potential PET-MAD mapped 121 shifts, up to 0.9 Å to either side of the straight path. It found no route over 4% lower, and r²SCAN's top fell by under 2% when it was shaken and freed sideways. The plane waves faded out smoothly about a cutoff of 570 eV, with Gaussian smearing of 0.2 eV, and energies are taken to zero width. It was relaxed on 17×17×2 (generalised) k-points, and its energy is on 32×32×4 (generalised). The DFT code's search for lower electronic states ran on each final structure, and included magnetic ones. PBEsol, RPBE and LDA repeated the highest points as single points on r²SCAN's structures, at 330, 330 and 330 eV. The structures were scaled by 0.996 for PBEsol, 1.011 for RPBE and 0.991 for LDA, which brings the pure host to that functional's own volume. There is no spin–orbit coupling, and no vibration or temperature. Neighbours are listed out to 3.32 Å, or to 1.22 times the nearest one's distance if that is more.", "known_errors": "The energy of slip hasn't been checked against measurements. Cells half as long again moved six curves' tops by 0.3% on average. A search on a wider grid, with about four times the points, found no lower unbroken path for any of 20 curves drawn at random.", "geometry_r2SCAN": {"vector_in_the_printed_cells_ang": [0.0, 2.719, 0.0], "its_length_ang": 2.719, "gap_between_the_atomic_planes_ang": 1.923}, "straight_path": {"highest_energy_mJ_per_m2": {"r2SCAN": 1152, "PBEsol": 1249, "RPBE": 1053, "LDA": 1263}, "agreement": "The methods agree on the sign. They span 210, or 18% of their mean size.", "its_share_of_the_vector": 0.35, "steepest_slope_r2SCAN_GPa": 21.51, "curve_r2SCAN": {"share_of_the_vector": [0.1, 0.2, 0.3, 0.35, 0.4, 0.5], "energy_mJ_per_m2": [334, 878, 1129, 1152, 1144, 1125], "restoring_stress_GPa": [20.68, 15.65, 3.56, 0.3, -0.94, 0.0], "expansion_along_the_normal_ang": [0.04, 0.12, 0.19, 0.22, 0.23, 0.24], "shortest_distance_across_the_plane_ang": ["Ir–Ir 2.64", "Ir–Ir 2.63", "Ir–Ir 2.62", "Ir–Ir 2.62", "Ir–Ir 2.61", "Ir–Ir 2.60"]}, "at_the_highest_point_r2SCAN": {"on_the_coarser_mesh_mJ_per_m2": 1166, "nearest_inequivalent_atoms": [{"element": "Ir", "height_ang": -4.91, "neighbours_ang": "8 Ir at 2.720, 4 Ir at 2.726", "bader_charge_e": -0.01}, {"element": "Ir", "height_ang": -2.98, "neighbours_ang": "4 Ir at 2.691, 4 Ir at 2.719, 4 Ir at 2.726", "bader_charge_e": 0.02}, {"element": "Ir", "height_ang": -1.1, "neighbours_ang": "2 Ir at 2.618, 4 Ir at 2.691, 4 Ir at 2.719", "bader_charge_e": -0.01}], "cell_ang": [[2.719, 0.0, 0.0], [0.0, 2.719, 0.0], [-1.359, -0.408, 21.365]], "atoms_ang": ["Ir 1.359 1.359 0.917", "Ir 0.000 0.000 2.839", "Ir 1.359 1.359 4.763", "Ir 0.000 0.000 6.695", "Ir 1.359 1.359 8.578", "Ir 0.000 0.952 10.778", "Ir 1.359 2.311 12.660", "Ir 0.000 0.952 14.593", "Ir 1.359 2.311 16.516", "Ir 0.000 0.952 18.439", "Ir 1.359 2.311 20.360"]}}, "perfect_crystal_r2SCAN": {"space_group": "Fm-3m (225)", "unstrained_cell_to_which_the_indices_refer": {"a_ang": 3.845, "b_ang": 3.845, "c_ang": 3.845, "alpha": 90.0, "beta": 90.0, "gamma": 90.0}, "bulk_modulus_at_fixed_shape_and_sites_GPa": 377, "atoms": [{"element": "Ir", "neighbours_ang": "12 Ir at 2.719", "bader_charge_e": 0.0}]}, "run_times": ["r²SCAN relaxation of the perfect crystal, in the DFT code (1 atoms): 14 s on 8 vCPUs (AMD EPYC).", "a search of paths of slip on the learned potential PET-MAD (7 atoms): 21 s on 16 vCPUs (Intel Xeon).", "r²SCAN single points of the perfect crystal, in the DFT code (11 atoms): 211 s on 8 vCPUs (AMD EPYC).", "r²SCAN relaxations and single points along a slip, in the DFT code, 2 runs (11 atoms): 255 to 1,411 s each on 16 vCPUs (AMD EPYC).", "r²SCAN relaxations and single points along a slip, in the DFT code, in which at least one calculation stopped for want of memory (11 atoms): 415 s on 16 vCPUs (AMD EPYC).", "PBEsol search for the perfect crystal's volume, in the DFT code (1 atoms): 5 s on 8 vCPUs (AMD EPYC).", "PBEsol single points on r²SCAN's structures, in the DFT code (11 atoms): 78 s on 16 vCPUs (AMD EPYC).", "RPBE search for the perfect crystal's volume, in the DFT code (1 atoms): 4 s on 8 vCPUs (AMD EPYC).", "RPBE single points on r²SCAN's structures, in the DFT code (11 atoms): 82 s on 16 vCPUs (AMD EPYC).", "LDA search for the perfect crystal's volume, in the DFT code (1 atoms): 4 s on 8 vCPUs (AMD EPYC).", "LDA single points on r²SCAN's structures, in the DFT code (11 atoms): 71 s on 16 vCPUs (AMD EPYC)."]}